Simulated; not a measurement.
{"formula": "Sr3As2", "space_group": "Pnma", "property": "Bader charges", "method": {"name": "r²SCAN+rVV10, with Bader's analysis of the density", "program": "our DFT code", "known_error": "In our tests on over 100 crystals, our DFT code's and VASP's mean charges of an element differed by 0.01 e in the median, and by about 0.3 e at most, in perchlorates, where our DFT code's match a calculation with all the electrons."}, "notes": ["A Bader charge is not an oxidation state: in a salt it's usually smaller, and in an alloy it also counts how the atoms share the space.", "Our own script averages the atoms' charges, and gives any maximum of the density on a bond between two like atoms of a non-metal or metalloid to those atoms.", "The remaining notes are on the crystal's structure and ground state.", "The gap in r²SCAN+rVV10 is typically 20 to 30% too narrow, by our tests."], "structure": {"cell": {"a": 8.126, "b": 4.536, "c": 17.212}, "sites": [["Sr", "4c", 0.0178, 0.25, 0.106], ["Sr", "4c", 0.1425, 0.25, 0.7172], ["Sr", "4c", 0.369, 0.25, 0.9363], ["As", "4c", 0.1537, 0.25, 0.3007], ["As", "4c", 0.2681, 0.25, 0.5448]], "relaxed_in": "r²SCAN+rVV10", "starting_structure": "a guess, made by putting other elements into another crystal's structure, and relaxing or resizing it with learned potentials"}, "values": {"mean_charges_e": {"Sr": 1.37, "As": -2.05}, "mean_basin_volumes_Å3": {"Sr": 21.7, "As": 46.7}}, "ground_state": {"method": "r²SCAN+rVV10", "program": "our DFT code", "energy_above_hull_meV_per_atom": 0, "magnetic_order": "none"}, "run_times": {"this_property": ["Our DFT code, r²SCAN+rVV10 single point with Bader charges (20 atoms, 64 k-points): 17 s on 16 vCPUs (AMD EPYC)."]}}